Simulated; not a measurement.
{"reaction": "CuCl + SiH2Cl2 → CuH + SiHCl3", "what": "Exchange of ligands in the gas: Cl on Cu changes places with H on the Si of SiH2Cl2.", "about": "One reaction of two uncharged molecules in the gas. The first is a precursor for atomic layer or chemical vapour deposition, a fragment of one or the product of its earlier exchanges, and the other a co-reactant, etchant, by-product or radical that it may meet. Such reactions run where doses overlap, and are only analogues of those on a surface. The reaction was listed by rule, so the same pair may react faster in another way, and its molecules may never have been made. Each is taken as a monomer, though some, such as BH3 and many of Al's, dimerise. Formulas show which atoms are joined, and no multiple bonds.", "method": {"program": "PySCF 2.15.1, in Gaussian basis sets with density fitting. Elements beyond Kr have scalar-relativistic core potentials, and lighter ones no relativity.", "search": "The learned potential OrbMol-v2 searched each molecule's shapes, conformers and spins. It sought the path from random guesses with the bonds half made, and by drawing the free molecules together, and followed each saddle down on both sides. Isomers of one complex are taken to interconvert freely.", "structures": "The lowest few forms of each molecule and the lowest path's saddles were relaxed in ωB97X-D3(BJ), in def2-TZVP with def2-SVP on C and H. So were that path's intermediates, and the reactants' complex and the deepest one where the potential binds them by over 34 kJ/mol, in one whole spin. That functional also gave the harmonic vibrations (by finite differences), the dipoles, the Mayer bond orders and the Hirshfeld charges, whose free atoms are spherical, spin-restricted Hartree–Fock ones.", "energies": "Single points on those structures in def2-TZVPD, with no counterpoise correction. ωB97M-V is the main method, and each molecule has the spin that is lowest in it. Open shells are unrestricted, and so is a singlet saddle, pair's complex or molecule with a partly filled d shell, where ωB97X-D3(BJ) finds that lower. Those states were tested for stability only in that functional, from which the others start. The d⁰ molecules of Cr, Ru and Os were tested too, unless a doubt says otherwise, but are taken as open shells only where all four functionals prefer that by 8 kJ/mol or more, since exact exchange favours it. Other singlet molecules are restricted and untested. r²SCAN has no exact exchange, and usually puts barriers too low. Spin–orbit coupling is left out, but for the levels of free O, OH and halogen atoms, which are from separate first-order PBE0 runs in our DFT code.", "CCSD(T)": "On restricted Hartree–Fock orbitals with a frozen core, in def2-TZVPP, plus MP2's change on going to def2-QZVPP. It isn't extrapolated to a complete basis. Transition metals' outer s and p shells, and the d shells of Ga to Br and In to I, are correlated in these valence bases with no counterpoise correction, which overbinds their saddles and complexes (by up to 26 kJ/mol, or 39%, in a few tests in MP2).", "thermal_terms": "Ideal gases at 1 bar, of rigid rotors with unscaled harmonic vibrations, each in one conformer. The entropy of modes under about 100 cm⁻¹ is damped by Grimme's formula. All the methods share these terms.", "rates": "Transition-state theory from the free reactants over each saddle, with Eckart's tunnelling. That is in series with their meeting, as hard spheres 5 Å across, and with the products' parting, by detailed balance with such a meeting (or for a single product, with its falling apart at kT/h). They're forward rates, in the limit of high pressure, with any complex in a steady state. An error of 10 kJ/mol changes one eightfold at 300 °C. The shared entropies' error can be tenfold too, and isn't in the spread."}, "known_errors": ["Against measurements on small molecules, ωB97M-V missed three of our five marks. Its reaction enthalpies are off by 7 kJ/mol on average (8%) in 27 cases with no transition metal, which passed, and by 20 (24%) in 14 with one, which missed. Its 16 rates of abstraction are off threefold on average, which passed. Its 12 other rates are off twentyfold, and their changes between like cases by 106%, which missed. The worst are its only two of transition metals: Ti(NMe2)4 with NH3 is ten million times too slow, for no known reason, and Fe(CO)4 with H2, which changes spin, 20,000 times too fast. Its 20 activation energies are off by 7 kJ/mol (42%), which missed. In that order CCSD(T), which lacks that Ti case, is off by 6%, 16%, elevenfold, eightfold and 21%. Four more cases have no calculated rate. Nearly all the rates are of silanes and germanes, and none is of Mo, W, Ru, Rh or Ir, nor of an exchange between centres, a silylation, an addition to an oxo or a transfer of O.", "In 47 random cases with a rate, most of them small, a separate search from other random starts gave one over ten times higher in 1 (2%), by 300,000 times, and over ten times lower in 2.", "DFT refines only the potential's lowest saddle for a stage, unless that fails. "], "molecules": {"CuCl": {"spin": "singlet", "reacting_bonds": ["Cu–Cl 2.08 Å, order 0.94"], "charges_e": ["Cu +0.42"], "dipole_D": 5.57, "symmetry_number": 1}, "SiH2Cl2": {"spin": "singlet", "reacting_bonds": ["Si–H 1.47 Å, order 0.94"], "charges_e": ["Si +0.35"], "dipole_D": 1.23, "symmetry_number": 2}, "CuH": {"spin": "singlet", "reacting_bonds": ["Cu–H 1.49 Å, order 1.02"], "charges_e": ["Cu +0.20"], "dipole_D": 3.02, "symmetry_number": 1}, "SiHCl3": {"spin": "singlet", "reacting_bonds": ["Si–Cl 2.03 Å, order 1.22"], "charges_e": ["Si +0.35"], "dipole_D": 0.83, "symmetry_number": 3}}, "reaction_enthalpy_at_298_K_kJ_mol": {"ωB97M-V": 25.5, "PW6B95-D3(BJ)": 25.6, "PBE0-D3(BJ)": 23.6, "r²SCAN-D4": 15.0, "CCSD(T)": 26.9, "range": "11.9 kJ/mol, 51% of their mean size", "signs": "agree"}, "of_which_zero_point_kJ_mol": -7.9, "reaction_entropy_at_298_K_J_mol_K": -13.9, "ωB97M-V_reaction_free_energy_at_1_bar_kJ_mol": {"100 °C": 30.7, "200 °C": 31.9, "300 °C": 33.1, "400 °C": 34.2}, "paths": [{"whole_spin": "singlet", "tries": 192, "path": "The lowest found. A lower one may exist.", "stages": [{"saddle_between": "the reactants' complex and the products' complex, by descents in DFT", "imaginary_mode_cm-1": "155i", "enthalpy_over_the_free_reactants_at_298_K_kJ_mol": {"ωB97M-V": 29.6, "PW6B95-D3(BJ)": 23.3, "PBE0-D3(BJ)": 13.2, "r²SCAN-D4": -30.2, "CCSD(T)": 14.4, "range": "59.8 kJ/mol, 270% of their mean size", "signs": "differ"}, "of_which_zero_point_kJ_mol": -0.9, "entropy_at_298_K_J_mol_K": -142.0, "parting": ["Cu–Cl 2.12 Å, order 0.74", "Si–H 2.59 Å, order 0.11"], "forming": ["Cu–H 1.48 Å, order 0.82", "Si–Cl 2.58 Å, order 0.42"], "other_bonds_between_the_two": ["Cu–Si 2.27 Å, order 0.62"], "charge_on_the_first_reactants_atoms_e": 0.13, "structure_Å": "Cu 0.00 0.00 0.00; Cl -0.15 1.57 -1.41; Cl 0.74 1.97 2.60; Si -0.64 1.88 1.10; H -0.08 -0.64 1.33; H -0.75 3.26 0.65; Cl -2.50 1.33 1.68"}], "lowest_complexes_found": [{"what": "the reactants' complex", "enthalpy_over_the_free_reactants_at_298_K_kJ_mol": {"ωB97M-V": -80.1, "PW6B95-D3(BJ)": -83.3, "PBE0-D3(BJ)": -87.7, "r²SCAN-D4": -107.9, "range": "27.8 kJ/mol, 31% of their mean size", "signs": "agree"}, "entropy_at_298_K_J_mol_K": -134.3, "parting": ["Cu–Cl 2.08 Å, order 0.96", "Si–H 1.47 Å, order 0.95"], "forming": ["Cu–H 3.01 Å, order 0.00", "Si–Cl 4.31 Å, order 0.03"], "other_bonds_between_the_two": ["Cu–Cl 2.21 Å, order 0.50"], "charge_on_the_first_reactants_atoms_e": -0.16}]}], "rates": {"°C": [100, 200, 300, 400], "log10_rate_constant_cm3_per_molecule_and_s": {"ωB97M-V": [-18.0, -17.0, -16.3, -15.8], "PW6B95-D3(BJ)": [-17.1, -16.3, -15.7, -15.3], "PBE0-D3(BJ)": [-15.7, -15.2, -14.8, -14.5], "r²SCAN-D4": [-12.3, -11.8, -11.5, -11.5], "CCSD(T)": [-15.9, -15.3, -14.9, -14.6], "range": [5.7, 5.2, 4.8, 4.3]}, "ωB97M-V_log10_chance_per_collision": [-8.5, -7.5, -6.9, -6.4], "ωB97M-V_limited_at_300_°C_by": "a saddle", "ωB97M-V_tunnelling_factor_at_the_highest_saddle": [1.0, 1.0, 1.0, 1.0]}, "run_times": ["search over shapes, conformers and spins, with the learned potential OrbMol-v2, 4 runs (2 to 5 atoms): 8 to 15 s each on 4 vCPUs (AMD EPYC, Intel Xeon).", "ωB97X-D3(BJ) relaxations and vibrations, and single points in four functionals, in PySCF, 2 runs (2 atoms): 14 to 22 s each on 16 vCPUs (AMD EPYC).", "ωB97X-D3(BJ) relaxations and vibrations, and single points in four functionals, in PySCF (5 atoms): 66 s on 4 vCPUs (AMD EPYC).", "ωB97X-D3(BJ) relaxations and vibrations, and single points in four functionals, in PySCF (5 atoms): 83 s on 8 vCPUs (Intel Xeon).", "search for a reaction's path, with the learned potential OrbMol-v2, 2 runs (7 atoms): 126 to 131 s each on 16 vCPUs (AMD EPYC, Intel Xeon).", "ωB97X-D3(BJ) saddle search and vibrations, and single points in four functionals, in PySCF (7 atoms): 1,216 s on 8 vCPUs (Intel Xeon).", "ωB97X-D3(BJ) relaxation of a complex, its vibrations, and single points in four functionals, in PySCF (7 atoms): 439 s on 8 vCPUs (AMD EPYC).", "CCSD(T) in a triple-zeta basis, and MP2 in that and a quadruple-zeta one, in PySCF (7 atoms): 765 s on 8 vCPUs (AMD EPYC).", "CCSD(T) in a triple-zeta basis, and MP2 in that and a quadruple-zeta one, in PySCF, 4 runs (2 to 5 atoms): 11 to 143 s each on 4 vCPUs (AMD EPYC)."]}